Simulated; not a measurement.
{"formula": "BaCoSn", "space_group": "P4/nmm", "property": "altermagnetism and spin splitting", "method": {"name": "r²SCAN+rVV10", "program": "dft", "known_error": "Its classing of a given order agreed with a second analysis for all 137 antiferromagnets in our tests, so it is as sure as the calculated order and structure."}, "notes": ["These values belong to the calculated collinear order, which may well not be the real one, and another order would have others.", "In the calculated order, spins are opposed in half of the Co–Co pairs at 3.34 Å and in half at 4.73 Å. The real crystal's pattern can be another.", "The values leave out spin–orbit coupling.", "The remaining notes are on the crystal's structure and ground state.", "r²SCAN+rVV10 can give a metal moments that are too large, or that the real one lacks, and can choose the wrong order."], "caution": "The crystal's structure or ground state is in some doubt; see the notes after the results.", "structure": {"origin_choice": 2, "cell": {"a": 4.726, "c": 7.525}, "sites": [["Ba", "2c", 0.25, 0.25, 0.3215], ["Co", "2a", 0.75, 0.25, 0], ["Sn", "2c", 0.25, 0.25, 0.8357]], "relaxed_in": "r²SCAN+rVV10", "starting_structure": "a guess, made by putting other elements into a known structure and scaling its cell"}, "values": {"is_altermagnet": false, "largest_spin_moment_within_a_sphere_μB": 1.82}, "ground_state": {"method": "r²SCAN+rVV10", "program": "dft", "energy_above_hull_meV_per_atom": 304, "magnetic_order": "antiferromagnetic"}, "notes_on_the_results": {"notes": ["It isn't an altermagnet, since a translation takes one spin's atoms to the other's, which makes the two spins' bands the same at every k-point. None of the orders that were searched is one.", "The remaining notes are on the crystal's structure and ground state.", "The crystal's relaxation moved far from the starting structure.", "The crystal's strongest bonds, judged by their lengths, formed layers before its relaxation, and now form a three-dimensional network.", "In its magnetic order, a distortion strains the crystal by up to 0.5% and shifts atoms by up to 0.09 Å, which is averaged out in the structure that is given."]}}